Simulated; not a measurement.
{"formula": "BiSb5", "space_group": "Cc", "property": "orbital make-up of the electronic states", "method": {"name": "r²SCAN+rVV10, with Löwdin's projections of the states", "program": "our DFT code", "known_error": "In our tests on 61 crystals, our DFT code and VASP agreed within 0.05 eV on a centre and 1 point on a share nine times in ten, but another choice of orbitals often changes a share by 10 to 60% of itself, and typically moves a centre by 0.1 eV, or by 0.3 for an early metal's d and 0.7 for a metal's p."}, "notes": ["Our DFT code projects the states on free atoms' orbitals, made orthogonal by Löwdin's method, and our own script averages over energy, so counts and shares are approximate.", "A shell's centre is the mean energy of the middle 80% of its filled states, over all its element's atoms, and its marks are the means around their 10% and 90% points. Its count includes its share of the bonds, so a formally empty shell has one too.", "Energies are from the Fermi level, and states are counted down to −17 eV. A shell may have gaps between its marks, so its centre is a mean and needn't be a level. Weight in a distant band can pull a mark far out, and the centre too.", "Densities of states are of both spins, and are converged to about 5%, except beside narrow peaks and in dips. Those at the Fermi level are averaged over about 0.1 eV, so beside a steep edge they take in its tail.", "The rest of the states lies in shells that aren't named, such as most elements' outer s, or in no orbital, as between the atoms.", "These states are calculated without spin–orbit coupling, which would split Bi 6p and Sb 5p."], "values": {"filled_shells": {"Bi 6s": {"electrons_per_atom": 1.9, "centre_eV": -11.31, "lower_mark_eV": -12.8, "upper_mark_eV": -5.9}, "Bi 6p": {"electrons_per_atom": 3.0, "centre_eV": -3.37, "lower_mark_eV": -8.2, "upper_mark_eV": -1.2}, "Sb 5s": {"electrons_per_atom": 1.8, "centre_eV": -9.47, "lower_mark_eV": -12.0, "upper_mark_eV": -4.3}, "Sb 5p": {"electrons_per_atom": 3.2, "centre_eV": -3.36, "lower_mark_eV": -8.0, "upper_mark_eV": -1.2}}, "states_at_the_fermi_level_per_eV_per_atom": 0.029, "mean_states_per_eV_per_atom_in_ranges_from_the_fermi_level": {"−1.5 to 0 eV": 0.34, "−0.3 to 0 eV": 0.068, "0 to 0.3 eV": 0.12, "0 to 1.5 eV": 0.55}, "shares_at_the_fermi_level_percent": {"Sb 5p": 64, "Bi 6p": 15, "Sb 5s": 14, "Bi 6s": 3, "the rest": 4}, "states_at_the_fermi_level_per_eV_per_atom_of_its_element": {"Bi 6s": 0.005, "Bi 6p": 0.027, "Sb 5s": 0.005, "Sb 5p": 0.022}}, "structure": {"cell": {"a": 7.557, "b": 13.08, "c": 8.08, "beta": 108.14}, "sites": [["Bi", "4a", 0, 0.0821, 0], ["Sb", "4a", 0.0011, 0.2491, 0.5051], ["Sb", "4a", 0.0023, 0.4166, 0.0048], ["Sb", "4a", 0.2261, 0.4161, 0.701], ["Sb", "4a", 0.2363, 0.2527, 0.2012], ["Sb", "4a", 0.2395, 0.087, 0.703]], "relaxed_in": "r²SCAN+rVV10", "starting_structure": "a guess, made by putting other elements into another crystal's structure, and relaxing or resizing it with learned potentials"}, "ground_state": {"method": "r²SCAN+rVV10", "program": "our DFT code", "energy_above_hull_meV_per_atom": 5, "magnetic_order": "none"}, "notes_on_the_results": {"notes": ["Within 1.5 eV of the Fermi level the density of states, per eV and atom and averaged over about 0.1 eV, is highest (0.76) at +0.70 eV. Within 1.5 eV of the Fermi level it is lowest (0.029) at the Fermi level."]}, "run_times": {"this_property": ["Our DFT code, r²SCAN+rVV10 single point with density of states (12 atoms, 180 k-points, 1,089-point k-mesh for the density of states): 2.5 min on 16 vCPUs (AMD EPYC)."]}}